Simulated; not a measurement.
{"formula": "Ta6PdAu", "space_group": "Pm-3", "property": "plasma frequency and Fermi velocity", "method": {"name": "r²SCAN", "program": "The DFT code and BoltzTraP2 26.3.1", "known_error": "In our tests on 28 metals, its plasma frequencies missed the measured ones by 13% in the median and were mostly too high, most of all in the magnets Fe and FeSn, at 1.7 and 2.6 times the measured."}, "notes": ["BoltzTraP2 interpolated the bands from 238 irreducible k-points. The sums over the Fermi surface are at 300 K, without spin–orbit coupling. The plasma frequency is Drude's, unscreened. All electrons are taken to have one mean free path λ, which isn't calculated. Correlations that make electrons heavier are left out."], "values": {"plasma_frequency_eV": 3.78, "rms_fermi_velocity_1e5_m_per_s": 2.46, "resistivity_times_mean_free_path_1e-16_ohm_m2": 10.1}, "structure": {"cell": {"a": 5.188}, "sites": [["Ta", "6f", 0.2486, 0, 0.5], ["Pd", "1a", 0, 0, 0], ["Au", "1b", 0.5, 0.5, 0.5]], "relaxed_in": "r²SCAN", "starting_structure": "a guess, made by putting other elements into a structure that a learned potential had relaxed, and scaling its cell"}, "ground_state": {"method": "r²SCAN", "program": "dft", "energy_above_hull_meV_per_atom": 54, "magnetic_order": "none"}, "notes_on_the_results": {"notes": ["On their own k-mesh, these sums have 1.58 states per eV and atom at the Fermi level."]}, "run_times": {"this_property": ["r²SCAN single point with band energies, 2 runs (8 atoms, 432 k-points): 12 s (bands at 45 k-points) and 15 s (bands at 90 k-points) on 4 vCPUs (AMD EPYC).", "r²SCAN single point with band energies, 3 runs (8 atoms, 432 k-points): from 12 s (bands at 320 k-points) to 14 s (bands at 238 k-points) on 16 vCPUs (AMD EPYC), summing to 39 s.", "BoltzTraP2, band interpolation and Boltzmann transport, 3 runs (8 atoms, 7 bands): from 3 s (45 irreducible k-points) to 5 s (238 irreducible k-points) on 4 vCPUs (Intel Xeon), summing to 12 s.", "Together these used 13 vCPU-minutes."]}}